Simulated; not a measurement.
{"title": "Ordered monolayers of R–PO(OH)₂ (R = butyl) on bare Ta(110)", "method": "Plane-wave PAW DFT in VASP 6.6.1, at 0 K with no vibrations. rev-vdW-DF2 relaxed the structures, and r²SCAN+rVV10, optB88-vdW and BEEF-vdW are single points on those. The three vdW-DFs use VASP's recommended PAW datasets at 500 eV, and r²SCAN+rVV10 harder ones at 600 eV. The single points have real-space projectors, a dipole correction and on a metal a finer mesh of k-points than the relaxations. Smearing is Gaussian, of 0.15 eV on a metal and otherwise 0.03, and energies are extrapolated to none. At each density, rigid molecules with extended chains were packed from random starts, the learned potential PET-MAD-S with D3 relaxed and varied the best of those, and DFT relaxed the lowest few. The free molecule is the lowest of up to four conformers, with its chain extended.", "known_errors": "This kind of calculation missed our marks against measured monolayers, each of which was compared at its measured density, or else at the one with the lowest energy per molecule. For 33 layers the change of work function was off by 0.5 to 0.6 eV (69 to 87%, by the functional), mostly too negative, which is about as poor as guessing one value. Only 8 of those were measured from a clean face, and there rev-vdW-DF2 was off by 0.4 eV (56%). The tilts of 22 were off by 23° (109%), mostly too large. The thicknesses of 13 were off by 18%, and the densities of 18 by 19%, both mostly too small. The energies are unchecked. A second, harder search of 55 random layers found a packing over 0.1 eV lower for 3 of them, by up to 0.3 eV (16%). It moved their changes of work function, which depend strongly on the packing, by about 0.14 eV (12%) on average, and by up to 1.6 eV. Finer k-points moved 16 layers' energies by at most 0.02 eV (0.3% on average). The layer is a perfect crystal with at most three molecules in its cell, on a flat face. So small a cell can space the heads unevenly, which overstates a layer's crowding. A real layer has disordered chains, domains and pinholes, and may rebuild the face, as thiolates do on Cu, Ag and Au by binding adatoms. The search started from the stated form of the head, with acidic protons free to move, so another form may be lower. No barrier to forming the layer, or to its falling apart, was calculated. The energies leave out the entropy that a gas loses on binding, and any solvent, so they don't by themselves say which density forms. ", "face": {"name": "bare Ta(110)", "made": "The slab was cut from the bulk crystal, with 4 atomic layers. The lowest 2 are held at the bulk's places. It keeps the lattice constants of r²SCAN+rVV10, and was relaxed again in each layer's own cell."}, "molecule": {"formula": "C₄H₁₁O₃P", "smiles": "OP(=O)(O)CCCC", "R": "butyl"}, "equation": "R–PO(OH)₂ → RPO₃* + H₂", "notation": "* marks what is on the face, and a negative energy is downhill from the clean face and the gas. A tilt is from the face's normal, and the thickness runs from the clean face's highest atom to each molecule's highest, both other than H, and is averaged over the cell's molecules. The change of work function is that of the vacuum level over the face, against that under the slab.", "layers": [{"molecules_per_nm²": 5.21, "area_per_molecule_Å²": 19.2, "molecules_in_the_cell": 2, "k_points": "6×8", "energy_of_the_equation_per_molecule_eV": {"rev-vdW-DF2": -3.76, "r²SCAN+rVV10": -4.2, "optB88-vdW": -4.03, "BEEF-vdW": -3.19}, "energy_per_area_in_rev-vdW-DF2_eV_per_nm²": -19.6, "change_of_work_function_eV": {"rev-vdW-DF2": -2.93, "r²SCAN+rVV10": -3.14, "optB88-vdW": -2.87, "BEEF-vdW": -2.84}, "work_function_of_the_clean_slab_eV": {"rev-vdW-DF2": 5.02, "r²SCAN+rVV10": 5.02, "optB88-vdW": 4.99, "BEEF-vdW": 5.01}, "tilt_of_each_tail_degrees": [34, 45], "thickness_Å": 7.1, "gauche_bonds_within_the_cell's_tails": 0, "each_molecule's_bonds_to_the_face_Å": ["O–Ta 2.16, O–Ta 2.20, O–Ta 2.31, O–Ta 2.33, O–Ta 2.36", "O–Ta 2.17, O–Ta 2.21, O–Ta 2.25, O–Ta 2.29, O–Ta 2.29"], "packings_relaxed_with_the_potential": 80, "DFT's_other_packings_above_it_eV_per_molecule": [0.0, 0.03]}, {"molecules_per_nm²": 4.35, "area_per_molecule_Å²": 23.0, "molecules_in_the_cell": 1, "k_points": "8×10", "energy_of_the_equation_per_molecule_eV": {"rev-vdW-DF2": -4.08, "r²SCAN+rVV10": -4.4, "optB88-vdW": -4.38, "BEEF-vdW": -3.78}, "energy_per_area_in_rev-vdW-DF2_eV_per_nm²": -17.7, "change_of_work_function_eV": {"rev-vdW-DF2": -2.16, "r²SCAN+rVV10": -2.36, "optB88-vdW": -2.09, "BEEF-vdW": -2.04}, "work_function_of_the_clean_slab_eV": {"rev-vdW-DF2": 5.03, "r²SCAN+rVV10": 5.01, "optB88-vdW": 4.99, "BEEF-vdW": 5.01}, "tilt_of_each_tail_degrees": [42], "thickness_Å": 7.2, "gauche_bonds_within_the_cell's_tails": 0, "each_molecule's_bonds_to_the_face_Å": ["O–Ta 2.06, O–Ta 2.06, O–Ta 2.07"], "packings_relaxed_with_the_potential": 68, "DFT's_other_packings_above_it_eV_per_molecule": [0.14, 0.18]}, {"molecules_per_nm²": 3.72, "area_per_molecule_Å²": 26.8, "molecules_in_the_cell": 2, "k_points": "4×8", "energy_of_the_equation_per_molecule_eV": {"rev-vdW-DF2": -4.32, "r²SCAN+rVV10": -4.75, "optB88-vdW": -4.57, "BEEF-vdW": -3.91}, "energy_per_area_in_rev-vdW-DF2_eV_per_nm²": -16.1, "change_of_work_function_eV": {"rev-vdW-DF2": -2.65, "r²SCAN+rVV10": -2.85, "optB88-vdW": -2.61, "BEEF-vdW": -2.56}, "work_function_of_the_clean_slab_eV": {"rev-vdW-DF2": 4.99, "r²SCAN+rVV10": 5.01, "optB88-vdW": 4.99, "BEEF-vdW": 5.01}, "tilt_of_each_tail_degrees": [60, 55], "thickness_Å": 6.2, "gauche_bonds_within_the_cell's_tails": 0, "each_molecule's_bonds_to_the_face_Å": ["O–Ta 2.16, O–Ta 2.20, O–Ta 2.24, O–Ta 2.30, O–Ta 2.35", "O–Ta 2.18, O–Ta 2.18, O–Ta 2.26, O–Ta 2.30, O–Ta 2.32"], "packings_relaxed_with_the_potential": 78, "DFT's_other_packings_above_it_eV_per_molecule": [0.11, 0.25]}], "between_the_densities": {"molecules_per_nm²_with_the_lowest_energy_per_molecule": {"rev-vdW-DF2": 3.72, "r²SCAN+rVV10": 3.72, "optB88-vdW": 3.72, "BEEF-vdW": 3.72}, "one_density_is_within_0.05_eV_of_the_lowest_in_every_method": true, "energy_of_each_added_molecule_eV": {"from 3.72 to 4.35 per nm²": {"rev-vdW-DF2": -2.6, "r²SCAN+rVV10": -2.3, "optB88-vdW": -3.2, "BEEF-vdW": -3.0}, "from 4.35 to 5.21 per nm²": {"rev-vdW-DF2": -2.2, "r²SCAN+rVV10": -3.2, "optB88-vdW": -2.3, "BEEF-vdW": -0.2}}, "note": "An added molecule's energy is a small difference between two layers, which magnifies their errors several times."}, "structure_of_one_layer": {"molecules_per_nm²": 4.35, "cell_Å": [[4.754, 2.689, 0.0], [-3.803, 2.689, 0.0], [0.0, 0.0, 36.0]], "atoms_Å": ["Ta 0.95 1.34 1.00 held", "Ta 1.90 2.69 3.33 held", "Ta -1.90 1.34 5.65", "Ta -0.95 2.73 8.04", "Ta 0.00 4.03 1.00 held", "Ta 0.00 0.00 3.33 held", "Ta 0.94 1.34 5.63", "Ta 1.87 2.67 8.06", "Ta -1.90 1.34 1.00 held", "Ta -0.95 2.69 3.33 held", "Ta 0.00 4.05 5.62", "Ta 0.01 -0.01 8.03", "O -2.66 0.29 10.08", "P -1.34 0.96 10.57", "O -1.16 2.42 10.07", "O -0.14 0.11 10.08", "C -1.33 0.97 12.37", "C -0.06 1.60 12.96", "C 0.04 1.40 14.47", "C 1.29 2.03 15.08", "H -1.42 -0.09 12.68", "H -2.24 1.48 12.71", "H -0.05 2.68 12.71", "H 0.83 1.18 12.46", "H -0.87 1.81 14.96", "H 0.03 0.31 14.68", "H 2.20 1.61 14.62", "H 1.34 1.86 16.16", "H 1.30 3.12 14.90"]}, "run_times": ["rev-vdW-DF2 relaxation of a molecule in VASP, with the learned potential PET-MAD-S choosing the steps, 4 runs (19 atoms): 325 to 1,616 s each on 32 vCPUs (AMD EPYC).", "single points of a molecule in VASP, in rev-vdW-DF2, optB88-vdW, BEEF-vdW (19 atoms): 177 s on 32 vCPUs (Intel Xeon).", "single points of a molecule in VASP, in r²SCAN+rVV10 (19 atoms): 283 s on 32 vCPUs (AMD EPYC).", "rev-vdW-DF2 relaxation of a molecule in VASP, with the learned potential PET-MAD-S choosing the steps (2 atoms): 160 s on 8 vCPUs (AMD EPYC).", "single points of a molecule in VASP, in rev-vdW-DF2, optB88-vdW, BEEF-vdW (2 atoms): 206 s on 8 vCPUs (AMD EPYC).", "single points of a molecule in VASP, in r²SCAN+rVV10 (2 atoms): 183 s on 8 vCPUs (AMD EPYC).", "search over packings with the learned potential PET-MAD-S and D3, 2 runs (54 to 62 atoms): 297 to 414 s each on 32 vCPUs (AMD EPYC).", "rev-vdW-DF2 relaxation in VASP, with the learned potential PET-MAD-S choosing the steps, 6 runs (54 to 62 atoms): 651 to 2,243 s each on 32 vCPUs (AMD EPYC, Intel Xeon).", "rev-vdW-DF2 relaxation in VASP, with the learned potential PET-MAD-S choosing the steps, 9 runs (12 to 29 atoms): 459 to 1,644 s each on 16 vCPUs (AMD EPYC, Intel Xeon).", "single points in VASP, in rev-vdW-DF2, optB88-vdW, BEEF-vdW, 2 runs (54 to 62 atoms): 2,358 to 3,446 s each on 32 vCPUs (AMD EPYC, Intel Xeon).", "single points in VASP, in r²SCAN+rVV10, 6 runs (12 to 62 atoms): 1,935 to 7,291 s each on 32 vCPUs (AMD EPYC, Intel Xeon).", "single points in VASP, in rev-vdW-DF2, with spin, 2 runs (54 to 62 atoms): 673 to 1,057 s each on 32 vCPUs (AMD EPYC).", "single points in VASP, in rev-vdW-DF2, optB88-vdW, BEEF-vdW, 4 runs (12 to 29 atoms): 1,430 to 2,787 s each on 16 vCPUs (AMD EPYC).", "search over packings with the learned potential PET-MAD-S and D3 (29 atoms): 184 s on 16 vCPUs (AMD EPYC).", "single points in VASP, in rev-vdW-DF2, with spin (29 atoms): 972 s on 16 vCPUs (AMD EPYC)."]}